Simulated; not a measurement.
{"material": "Pnma TaVO₅(100) on Cmc2₁ Si₂N₂O(100)", "family": "junctions of semiconductors and insulators", "design": {"substrate": "Si2N2O", "film": "TaVO5", "fit": 1}, "method": "One abrupt interface between two stoichiometric slabs in vacuum, at 0 K, with the film strained to the substrate. Indices are on the axes of each space group's standard setting. Each crystal was relaxed beforehand in r²SCAN+rVV10 in VASP. The learned potential PET-MAD ranked its faces and endings, and with D3 chose the arrangement, and but for magnetic metals and some other magnets set the film's thinning and inner displacements and each slab's far face, which DFT holds as they are. r²SCAN+rVV10 in our DFT code (PAW, 480 eV, dipole correction) relaxed up to 6 Å on each side of the interface, and the same atoms of each slab alone, for up to three pairs of endings. The values are those of the pair with the highest work of separation less the cost of its two cuts, which is the potential's less what the bare slabs gain in DFT. That pair's bare substrate is then looked up in a table, made once beforehand, of the slabs that this library's calculations relaxed for the same cut of that face. The lowest in the same cell and on the same k-mesh is taken, unless one on another mesh, or in a smaller cell that tiles this one, is clearly lower. Any with more paired anions is passed over. The table's slab is run as it stands, in this cell and on this k-mesh, and here it's 0.39 J/m² lower than the search's own. So the work of separation, the substrate's bare levels and the dipole are that slab's. The bare film is the search's own, and may not be its lowest. The field that carries the joined cell's band edges to the interface is still fitted with the search's own slab. Band edges are those of the unstrained bulk crystals in HSE06, plus any spin–orbit shift, lined up by the atoms' potentials in each slab's middle, and followed to the interface along any field there. The spin–orbit shifts of TaVO₅ are from r²SCAN in VASP.", "check_against_measurements": {"summary": "The valence offsets were compared with published measurements on 103 pairs, whatever face was measured, and the conduction offsets on 40, many of them derived from measured gaps. They were 0.91 and 0.93 eV off (root mean square). Half of the valence offsets were within 0.38 eV, but 19 missed by over 1 eV, and the worst by 3.9 eV. Sorted afterwards, those with a face that is said to be made neutral by a partly filled plane, or with a warning of a field, did no better than predicting no change, and those with a gap of over 6 eV were about 1.2 eV off. The work and the dipole are unchecked. About a fifth of the library was added after this comparison: most of its magnets, ordered alloys and semimetals, every crystal of over 24 atoms, and those with Pr, Nd or a noble gas.", "properties": {"valence offset": {"bar": "missed, with a mean error in a change of 0.92 eV, against a bar of 0.35 and 1.76 for predicting no change", "least_change_taken_as_resolved": "0.95 eV"}, "conduction offset": {"bar": "missed, with a mean error in a change of 0.70 eV, against a bar of 0.35 and 1.42 for predicting no change", "least_change_taken_as_resolved": "0.95 eV"}}}, "warnings": ["Only those faces of TaVO₅ that have small cells were tried, so it may have one of lower energy.", "Nothing tests how far the two crystals would react in time, or whether this interface could be grown. Other faces, endings or oxygen contents can give very different values."], "caution": "Some of these results are doubtful; see the notes after them.", "substrate": {"formula": "Si2N2O", "space_group": "Cmc2_1", "lattice_lengths_A": [8.874, 5.489, 4.849], "face": "(100)", "cells_in_the_ending": 1, "outer_planes_before_relaxing": "O, Si₂ at 1.6 Å, N₂ at 1.9 Å, N₂ at 2.5 Å (the cut goes through a plane of O₂, and leaves it partly filled, with O)", "on_the_relaxed_bare_face": "each element's outermost atom lies at a depth of 0.0 Å for O, 1.2 Å for Si and 1.4 Å for N", "hse06_gap_eV": 6.65, "r2scan_rvv10_gap_without_spin_orbit_coupling_eV": 5.54, "spin_orbit_coupling_included": false, "bare_ionisation_energy_eV": 8.06, "bare_electron_affinity_eV": 1.41}, "film": {"formula": "TaVO5", "space_group": "Pnma", "lattice_lengths_A": [11.886, 5.54, 6.951], "face": "(100)", "cells_in_the_ending": 1, "outer_planes_before_relaxing": "O, V at 1.7 Å, O₂ at 2.1 Å, TaO at 2.7 Å", "on_the_relaxed_bare_face": "each element's outermost atom lies at a depth of 0.0 Å for O, 1.5 Å for V and 2.8 Å for Ta", "note": "The lattice lengths are the unstrained crystal's, and the bare levels the strained film's.", "hse06_gap_eV": 3.5, "r2scan_rvv10_gap_without_spin_orbit_coupling_eV": 2.52, "spin_orbit_coupling_included": true, "bare_ionisation_energy_eV": 9.34, "bare_electron_affinity_eV": 5.84}, "fit": "2 cells of TaVO₅(100) on 3 of Si₂N₂O(100), with [010] along [010], in 79.9 Å² and 262 atoms; the film is strained by +4.6% and −0.9% in the plane and −1.8% along its normal", "values": {"valence_offset_eV": -0.19, "conduction_offset_eV": -3.34, "work_of_separation_J_per_m2": 1.61, "shortest_distance_across_A": 1.61, "interface_dipole_eV": 1.08, "alignment": "staggered (type II), with the lower conduction edge in TaVO₅ and the higher valence edge in Si₂N₂O"}, "standard_errors": {}, "definitions": {"valence_offset_eV": "The film's valence edge less the substrate's.", "conduction_offset_eV": "The film's conduction edge less the substrate's.", "work_of_separation_J_per_m2": "The energy to part the interface into two relaxed slabs, with the film still strained.", "shortest_distance_across_A": "The shortest distance between an atom of the substrate and one of the film.", "interface_dipole_eV": "How far joining raises the film's levels against the substrate's, from where a common vacuum level puts them."}, "search": ["the learned potential PET-MAD, with D3's dispersion, relaxed 32 placings, and has a work of separation of 1.95 J/m² for this one, against its own bare slabs", "Si₂N₂O ends, before relaxing and in one cell of its face, in O, Si₂ at 1.6 Å, N₂ at 1.9 Å, N₂ at 2.5 Å (the cut goes through a plane of O₂, and leaves it partly filled, with O)", "TaVO₅ ends, before relaxing and in one cell of its face, in O, V at 1.7 Å, O₂ at 2.1 Å, TaO at 2.7 Å"], "other_endings": [], "bonding": "shortest distance across 1.61 Å (O–Si, the film's atom first); contacts within 1.17 times their covalent radii and 0.7 Å of both atoms' shortest: O–Si 2.5 per nm² at 1.61–1.63 Å, Ta–O 2.5 per nm² at 2.00–2.01 Å", "structure": {"cell_A": [[0.0, 5.489, 0.0], [-14.547, 0.0, 0.0], [0.0, 0.0, 60.48]], "symbols": "O Si Si N N N N Si Si O O Si Si N N N N Si Si O O Si Si N N N N Si Si O O Si Si N N N N Si Si O O Si Si N N N N Si Si O O Si Si N N N N Si Si O O Si Si N N N N Si Si O O Si Si N N N N Si Si O O Si Si N N N N Si Si O O Si Si N N N N Si Si O O Si Si N N N N Si Si O O Si Si N N N N Si Si O O Si Si N N N N Si Si O O Si Si N N N N Si Si O O Si Si N N N N Si Si O O V O O O Ta O O Ta O O O V O O V O O O Ta O O Ta O O O V O O V O O O Ta O O Ta O O O V O O V O O O Ta O O Ta O O O V O O V O O O Ta O O Ta O O O V O O V O O O Ta O O Ta O O O V O O V O O O Ta O O Ta O O O V O O V O O O Ta O O Ta O O O V O", "substrate_atoms": 150, "positions_from_the_learned_potential_A": [[-9.36, 1.61, 7.35], [-4.79, 1.88, 8.82], [-7.3, 3.49, 9.38], [-6.48, 2.06, 9.4], [-8.94, 3.45, 9.42], [-8.95, 0.74, 10.01], [-6.49, 4.84, 9.91], [-7.29, 0.85, 10.31], [-4.82, 4.72, 10.32], [-9.47, 4.32, 11.89], [-6.99, 1.15, 11.89], [-4.85, 4.66, 13.46], [-7.27, 0.83, 13.46], [-6.52, 4.81, 13.82], [-8.95, 0.68, 13.82], [-8.95, 3.43, 14.39], [-6.52, 2.06, 14.39], [-7.27, 3.57, 14.76], [-4.85, 1.91, 14.76], [-9.44, 1.57, 16.32], [-7.02, 3.92, 16.32], [-4.85, 1.91, 17.89], [-7.27, 3.57, 17.89], [-6.52, 2.06, 18.26], [-8.95, 3.43, 18.26], [-8.95, 0.68, 18.83], [-6.52, 4.81, 18.83], [-7.27, 0.83, 19.19], [-4.85, 4.66, 19.19], [-9.44, 4.32, 20.76], [-7.02, 1.17, 20.76], [-4.85, 4.66, 22.33], [-7.27, 0.83, 22.33], [-6.52, 4.81, 22.69], [-8.95, 0.68, 22.69], [-8.95, 3.43, 23.27], [-6.52, 2.06, 23.27], [-7.27, 3.57, 23.63], [-4.85, 1.91, 23.63], [-9.4, 1.66, 25.19], [-7.05, 3.83, 25.23], [-4.8, 1.95, 26.86], [-7.2, 3.59, 26.84], [-6.48, 2.11, 27.36], [-8.91, 3.44, 27.2], [-8.95, 0.71, 27.54], [-6.49, 4.91, 27.66], [-7.34, 0.84, 28.2], [-4.81, 4.74, 28.05], [-7.74, 0.82, 29.76], [-4.51, 1.61, 7.35], [-14.49, 1.88, 8.82], [-2.45, 3.49, 9.38], [-1.63, 2.06, 9.4], [-4.09, 3.45, 9.42], [-4.1, 0.74, 10.01], [-1.65, 4.84, 9.91], [-2.44, 0.85, 10.31], [-14.52, 4.72, 10.32], [-4.63, 4.32, 11.89], [-2.14, 1.15, 11.89], [-0.0, 4.66, 13.46], [-2.43, 0.83, 13.46], [-1.68, 4.81, 13.82], [-4.1, 0.68, 13.82], [-4.1, 3.43, 14.39], [-1.68, 2.06, 14.39], [-2.43, 3.57, 14.76], [-0.0, 1.91, 14.76], [-4.59, 1.57, 16.32], [-2.17, 3.92, 16.32], [-0.0, 1.91, 17.89], [-2.43, 3.57, 17.89], [-1.68, 2.06, 18.26], [-4.1, 3.43, 18.26], [-4.1, 0.68, 18.83], [-1.68, 4.81, 18.83], [-2.43, 0.83, 19.19], [-0.0, 4.66, 19.19], [-4.59, 4.32, 20.76], [-2.17, 1.17, 20.76], [-0.0, 4.66, 22.33], [-2.43, 0.83, 22.33], [-1.68, 4.81, 22.69], [-4.1, 0.68, 22.69], [-4.1, 3.43, 23.27], [-1.68, 2.06, 23.27], [-2.43, 3.57, 23.63], [-0.0, 1.91, 23.63], [-4.68, 1.61, 25.25], [-2.15, 3.9, 25.2], [-0.01, 1.95, 26.72], [-2.38, 3.61, 26.8], [-1.65, 2.1, 27.21], [-4.07, 3.5, 27.1], [-3.99, 0.76, 27.83], [-1.6, 4.83, 27.73], [-2.28, 0.86, 28.27], [-14.44, 4.72, 27.89], [-1.79, 1.05, 29.81], [-14.21, 1.61, 7.35], [-9.64, 1.88, 8.82], [-12.15, 3.49, 9.38], [-11.33, 2.06, 9.4], [-13.79, 3.45, 9.42], [-13.8, 0.74, 10.01], [-11.34, 4.84, 9.91], [-12.14, 0.85, 10.31], [-9.67, 4.72, 10.32], [-14.32, 4.32, 11.89], [-11.84, 1.15, 11.89], [-9.7, 4.66, 13.46], [-12.12, 0.83, 13.46], [-11.37, 4.81, 13.82], [-13.8, 0.68, 13.82], [-13.8, 3.43, 14.39], [-11.37, 2.06, 14.39], [-12.12, 3.57, 14.76], [-9.7, 1.91, 14.76], [-14.29, 1.57, 16.32], [-11.87, 3.92, 16.32], [-9.7, 1.91, 17.89], [-12.12, 3.57, 17.89], [-11.37, 2.06, 18.26], [-13.8, 3.43, 18.26], [-13.8, 0.68, 18.83], [-11.37, 4.81, 18.83], [-12.12, 0.83, 19.19], [-9.7, 4.66, 19.19], [-14.29, 4.32, 20.76], [-11.87, 1.17, 20.76], [-9.7, 4.66, 22.33], [-12.12, 0.83, 22.33], [-11.37, 4.81, 22.69], [-13.8, 0.68, 22.69], [-13.8, 3.43, 23.27], [-11.37, 2.06, 23.27], [-12.12, 3.57, 23.63], [-9.7, 1.91, 23.63], [-14.36, 1.49, 25.17], [-11.75, 3.97, 25.14], [-9.75, 1.99, 26.73], [-12.15, 3.58, 26.66], [-11.4, 2.1, 27.03], [-13.84, 3.51, 26.8], [-13.76, 0.78, 27.65], [-11.41, 4.85, 27.58], [-12.11, 0.94, 28.19], [-9.78, 4.79, 27.62], [-11.71, 1.24, 29.64], [-1.9, 1.11, 53.13], [-9.61, 1.11, 51.62], [-10.65, 5.19, 51.33], [-10.65, 2.52, 51.34], [-0.86, 1.11, 50.61], [-11.56, 3.86, 50.3], [-12.96, 5.18, 49.95], [-12.96, 2.52, 49.95], [-14.01, 1.11, 49.27], [-10.51, 3.85, 48.81], [-0.77, 5.23, 48.31], [-0.75, 2.5, 48.32], [-1.64, 3.86, 47.98], [-13.08, 1.11, 47.47], [-9.49, 3.85, 46.38], [-12.67, 1.09, 45.79], [-11.76, 5.21, 45.44], [-11.71, 2.44, 45.43], [-14.15, 1.06, 44.88], [-10.42, 3.84, 44.66], [-9.26, 5.22, 44.0], [-9.26, 2.47, 44.0], [-0.83, 1.1, 43.34], [-11.65, 3.88, 43.11], [-14.03, 5.23, 42.55], [-14.09, 2.5, 42.57], [-13.13, 3.85, 42.21], [-1.76, 1.1, 41.61], [-12.66, 3.84, 40.55], [-9.48, 1.1, 39.95], [-10.44, 5.23, 39.59], [-10.4, 2.47, 39.61], [-0.73, 1.14, 39.05], [-11.74, 3.84, 38.82], [-12.89, 5.22, 38.17], [-12.9, 2.47, 38.16], [-14.05, 1.09, 37.51], [-10.51, 3.8, 37.27], [-0.8, 5.19, 36.74], [-0.85, 2.46, 36.72], [-1.76, 3.83, 36.37], [-13.13, 1.1, 35.77], [-9.51, 3.88, 34.68], [-12.72, 1.19, 34.08], [-11.72, 5.36, 33.65], [-11.78, 2.57, 33.73], [-14.26, 1.21, 33.3], [-10.41, 3.92, 32.93], [-9.14, 5.3, 32.21], [-9.3, 2.51, 32.19], [-0.98, 1.1, 31.68], [-11.7, 3.89, 31.4], [-14.34, 4.87, 31.6], [-14.1, 2.25, 30.96], [-13.34, 3.77, 30.86], [-13.65, 4.21, 29.21], [-9.18, 1.11, 53.13], [-2.34, 1.11, 51.62], [-3.38, 5.19, 51.33], [-3.38, 2.52, 51.34], [-8.13, 1.11, 50.61], [-4.29, 3.86, 50.3], [-5.69, 5.18, 49.95], [-5.68, 2.52, 49.95], [-6.74, 1.11, 49.27], [-3.23, 3.85, 48.81], [-8.04, 5.23, 48.31], [-8.02, 2.5, 48.32], [-8.91, 3.86, 47.98], [-5.81, 1.11, 47.47], [-2.21, 3.85, 46.38], [-5.39, 1.09, 45.79], [-4.49, 5.21, 45.44], [-4.43, 2.44, 45.43], [-6.87, 1.06, 44.88], [-3.14, 3.84, 44.66], [-1.98, 5.22, 44.0], [-1.99, 2.47, 44.0], [-8.11, 1.1, 43.34], [-4.38, 3.88, 43.11], [-6.75, 5.23, 42.55], [-6.81, 2.5, 42.57], [-5.85, 3.85, 42.21], [-9.03, 1.1, 41.61], [-5.39, 3.84, 40.55], [-2.21, 1.1, 39.95], [-3.16, 5.23, 39.59], [-3.12, 2.47, 39.61], [-8.0, 1.14, 39.05], [-4.47, 3.84, 38.82], [-5.62, 5.22, 38.17], [-5.63, 2.47, 38.16], [-6.78, 1.09, 37.51], [-3.24, 3.8, 37.27], [-8.07, 5.19, 36.74], [-8.12, 2.46, 36.72], [-9.03, 3.83, 36.37], [-5.85, 1.1, 35.77], [-2.05, 3.96, 34.69], [-5.34, 1.19, 34.17], [-4.54, 5.2, 33.83], [-4.18, 2.38, 34.23], [-6.83, 1.6, 33.28], [-3.16, 3.88, 33.15], [-2.33, 5.29, 32.23], [-2.01, 2.52, 32.33], [-7.94, 1.21, 31.73], [-4.58, 3.22, 31.95], [-6.32, 5.37, 31.63], [-7.02, 2.9, 30.82], [-5.75, 3.95, 30.99], [-4.72, 4.3, 29.58]], "relaxed_positions_A": [[-9.36, 1.61, 7.35], [-4.79, 1.88, 8.82], [-7.3, 3.49, 9.38], [-6.48, 2.06, 9.4], [-8.94, 3.45, 9.42], [-8.95, 0.74, 10.01], [-6.49, 4.84, 9.91], [-7.29, 0.85, 10.31], [-4.82, 4.72, 10.32], [-9.47, 4.32, 11.89], [-6.99, 1.15, 11.89], [-4.85, 4.66, 13.46], [-7.27, 0.83, 13.46], [-6.52, 4.81, 13.82], [-8.95, 0.68, 13.82], [-8.95, 3.43, 14.39], [-6.52, 2.06, 14.39], [-7.27, 3.57, 14.76], [-4.85, 1.91, 14.76], [-9.44, 1.57, 16.32], [-7.02, 3.92, 16.32], [-4.85, 1.91, 17.89], [-7.27, 3.57, 17.89], [-6.52, 2.06, 18.26], [-8.95, 3.43, 18.26], [-8.95, 0.68, 18.83], [-6.52, 4.81, 18.83], [-7.27, 0.83, 19.19], [-4.85, 4.66, 19.19], [-9.44, 4.32, 20.76], [-7.02, 1.17, 20.76], [-4.85, 4.66, 22.33], [-7.27, 0.83, 22.33], [-6.52, 4.81, 22.69], [-8.95, 0.68, 22.69], [-8.95, 3.43, 23.27], [-6.52, 2.06, 23.27], [-7.27, 3.57, 23.63], [-4.85, 1.91, 23.63], [-9.41, 1.64, 25.19], [-7.03, 3.84, 25.23], [-4.8, 1.95, 26.85], [-7.2, 3.6, 26.83], [-6.48, 2.12, 27.36], [-8.91, 3.44, 27.19], [-8.96, 0.72, 27.55], [-6.5, 4.91, 27.66], [-7.34, 0.84, 28.19], [-4.82, 4.74, 28.04], [-7.72, 0.81, 29.76], [-4.51, 1.61, 7.35], [-14.49, 1.88, 8.82], [-2.45, 3.49, 9.38], [-1.63, 2.06, 9.4], [-4.09, 3.45, 9.42], [-4.1, 0.74, 10.01], [-1.65, 4.84, 9.91], [-2.44, 0.85, 10.31], [-14.52, 4.72, 10.32], [-4.63, 4.32, 11.89], [-2.14, 1.15, 11.89], [-0.0, 4.66, 13.46], [-2.43, 0.83, 13.46], [-1.68, 4.81, 13.82], [-4.1, 0.68, 13.82], [-4.1, 3.43, 14.39], [-1.68, 2.06, 14.39], [-2.43, 3.57, 14.76], [-0.0, 1.91, 14.76], [-4.59, 1.57, 16.32], [-2.17, 3.92, 16.32], [-0.0, 1.91, 17.89], [-2.43, 3.57, 17.89], [-1.68, 2.06, 18.26], [-4.1, 3.43, 18.26], [-4.1, 0.68, 18.83], [-1.68, 4.81, 18.83], [-2.43, 0.83, 19.19], [-0.0, 4.66, 19.19], [-4.59, 4.32, 20.76], [-2.17, 1.17, 20.76], [-0.0, 4.66, 22.33], [-2.43, 0.83, 22.33], [-1.68, 4.81, 22.69], [-4.1, 0.68, 22.69], [-4.1, 3.43, 23.27], [-1.68, 2.06, 23.27], [-2.43, 3.57, 23.63], [-0.0, 1.91, 23.63], [-4.67, 1.6, 25.25], [-2.15, 3.9, 25.2], [-0.01, 1.96, 26.72], [-2.39, 3.61, 26.79], [-1.65, 2.1, 27.21], [-4.08, 3.5, 27.11], [-4.0, 0.76, 27.84], [-1.61, 4.83, 27.74], [-2.28, 0.87, 28.26], [-14.45, 4.73, 27.89], [-1.78, 1.04, 29.82], [-14.21, 1.61, 7.35], [-9.64, 1.88, 8.82], [-12.15, 3.49, 9.38], [-11.33, 2.06, 9.4], [-13.79, 3.45, 9.42], [-13.8, 0.74, 10.01], [-11.34, 4.84, 9.91], [-12.14, 0.85, 10.31], [-9.67, 4.72, 10.32], [-14.32, 4.32, 11.89], [-11.84, 1.15, 11.89], [-9.7, 4.66, 13.46], [-12.12, 0.83, 13.46], [-11.37, 4.81, 13.82], [-13.8, 0.68, 13.82], [-13.8, 3.43, 14.39], [-11.37, 2.06, 14.39], [-12.12, 3.57, 14.76], [-9.7, 1.91, 14.76], [-14.29, 1.57, 16.32], [-11.87, 3.92, 16.32], [-9.7, 1.91, 17.89], [-12.12, 3.57, 17.89], [-11.37, 2.06, 18.26], [-13.8, 3.43, 18.26], [-13.8, 0.68, 18.83], [-11.37, 4.81, 18.83], [-12.12, 0.83, 19.19], [-9.7, 4.66, 19.19], [-14.29, 4.32, 20.76], [-11.87, 1.17, 20.76], [-9.7, 4.66, 22.33], [-12.12, 0.83, 22.33], [-11.37, 4.81, 22.69], [-13.8, 0.68, 22.69], [-13.8, 3.43, 23.27], [-11.37, 2.06, 23.27], [-12.12, 3.57, 23.63], [-9.7, 1.91, 23.63], [-14.35, 1.49, 25.17], [-11.75, 3.98, 25.15], [-9.75, 1.99, 26.73], [-12.15, 3.59, 26.67], [-11.4, 2.11, 27.05], [-13.84, 3.52, 26.82], [-13.77, 0.79, 27.67], [-11.42, 4.86, 27.61], [-12.11, 0.95, 28.21], [-9.79, 4.79, 27.61], [-11.73, 1.24, 29.67], [-1.93, 1.1, 53.11], [-9.64, 1.1, 51.6], [-10.68, 5.18, 51.31], [-10.68, 2.51, 51.32], [-0.89, 1.1, 50.59], [-11.59, 3.84, 50.28], [-12.99, 5.17, 49.93], [-12.99, 2.51, 49.93], [-14.04, 1.1, 49.25], [-10.54, 3.84, 48.79], [-0.8, 5.22, 48.29], [-0.78, 2.49, 48.3], [-1.67, 3.85, 47.96], [-13.11, 1.1, 47.45], [-9.52, 3.84, 46.36], [-12.7, 1.08, 45.77], [-11.79, 5.2, 45.42], [-11.74, 2.43, 45.41], [-14.17, 1.05, 44.87], [-10.45, 3.83, 44.64], [-9.29, 5.2, 43.98], [-9.29, 2.46, 43.98], [-0.86, 1.09, 43.32], [-11.68, 3.87, 43.09], [-14.06, 5.22, 42.53], [-14.12, 2.49, 42.55], [-13.15, 3.84, 42.19], [-1.79, 1.08, 41.59], [-12.69, 3.83, 40.53], [-9.51, 1.09, 39.93], [-10.47, 5.22, 39.57], [-10.42, 2.46, 39.59], [-0.76, 1.13, 39.03], [-11.77, 3.83, 38.8], [-12.92, 5.21, 38.15], [-12.93, 2.46, 38.14], [-14.08, 1.08, 37.49], [-10.54, 3.78, 37.25], [-0.83, 5.17, 36.72], [-0.88, 2.45, 36.7], [-1.79, 3.82, 36.35], [-13.16, 1.09, 35.76], [-9.53, 3.88, 34.67], [-12.74, 1.19, 34.06], [-11.74, 5.35, 33.65], [-11.82, 2.58, 33.72], [-14.29, 1.22, 33.28], [-10.43, 3.92, 32.89], [-9.17, 5.29, 32.2], [-9.33, 2.51, 32.19], [-0.99, 1.08, 31.66], [-11.7, 3.88, 31.39], [-14.35, 4.84, 31.64], [-14.1, 2.23, 30.94], [-13.35, 3.75, 30.86], [-13.69, 4.23, 29.24], [-9.21, 1.1, 53.11], [-2.36, 1.1, 51.6], [-3.41, 5.18, 51.31], [-3.41, 2.51, 51.32], [-8.16, 1.1, 50.59], [-4.32, 3.84, 50.28], [-5.72, 5.17, 49.93], [-5.71, 2.51, 49.93], [-6.77, 1.1, 49.25], [-3.26, 3.84, 48.79], [-8.07, 5.22, 48.29], [-8.05, 2.49, 48.3], [-8.94, 3.85, 47.96], [-5.84, 1.1, 47.45], [-2.24, 3.84, 46.36], [-5.42, 1.08, 45.77], [-4.52, 5.2, 45.42], [-4.46, 2.43, 45.41], [-6.9, 1.05, 44.87], [-3.17, 3.83, 44.64], [-2.01, 5.2, 43.98], [-2.02, 2.46, 43.98], [-8.14, 1.09, 43.32], [-4.4, 3.87, 43.09], [-6.78, 5.22, 42.53], [-6.84, 2.49, 42.55], [-5.88, 3.84, 42.19], [-9.06, 1.08, 41.59], [-5.42, 3.83, 40.53], [-2.24, 1.09, 39.93], [-3.19, 5.22, 39.57], [-3.15, 2.46, 39.59], [-8.03, 1.13, 39.03], [-4.5, 3.83, 38.8], [-5.65, 5.21, 38.15], [-5.66, 2.46, 38.14], [-6.81, 1.08, 37.49], [-3.27, 3.78, 37.25], [-8.1, 5.17, 36.72], [-8.15, 2.45, 36.7], [-9.06, 3.82, 36.35], [-5.88, 1.09, 35.76], [-2.09, 3.94, 34.67], [-5.36, 1.17, 34.15], [-4.57, 5.18, 33.81], [-4.2, 2.36, 34.21], [-6.86, 1.62, 33.26], [-3.18, 3.85, 33.11], [-2.35, 5.26, 32.22], [-2.03, 2.49, 32.32], [-7.97, 1.22, 31.71], [-4.62, 3.2, 31.94], [-6.33, 5.37, 31.66], [-7.08, 2.91, 30.8], [-5.79, 3.96, 30.98], [-4.76, 4.32, 29.59]], "largest_force_eV_per_A": 0.058}, "notes_on_the_results": {"warnings": ["Alone, the slab of Si₂N₂O has states deep in its gap, as a face that isn't fully reconstructed does. Its bare levels, the dipole and the work may therefore be far from a real surface's, and so may the line-up where the crystals hardly bond.", "Alone, the slab of Si₂N₂O has rearranged, moving an atom of O by 1.6 Å. Its bare levels are that slab's, and the work is measured against it.", "The method joins the film to the table's slab again only where under 0.5 J/m² of work is left, so this joined cell is the search's own, and may not be the lowest. A lower one would have a higher work, and could have another line-up and dipole.", "The comparison with measurements had each search's own bare slabs and joined cell, so it doesn't test a work that is found this way."]}, "run_times": ["structure search with the learned potential PET-MAD and D3 (262 atoms): 1,076 s on 16 vCPUs (AMD EPYC).", "r²SCAN+rVV10 potentials and edges of a bulk crystal in our DFT code, 2 runs (10 to 28 atoms): 12 s each on 16 vCPUs (AMD EPYC, Intel Xeon).", "HSE06 band edges of a bulk crystal in our DFT code (10 atoms): 7 s on 16 vCPUs (AMD EPYC).", "HSE06 band edges of a bulk crystal in our DFT code (28 atoms): 8 s on 60 vCPUs (AMD EPYC).", "r²SCAN+rVV10 relaxation of a slab in our DFT code, 3 runs (112 to 262 atoms): 112 to 1,461 s each on 16 vCPUs (AMD EPYC).", "r²SCAN+rVV10 single point of a slab in our DFT code, 3 runs (112 to 262 atoms): 129 to 562 s each on 16 vCPUs (Intel Xeon).", "r²SCAN+rVV10 single point of the table's slab in our DFT code (150 atoms): 152 s on 16 vCPUs (Intel Xeon).", "HSE06 band edges of Si₂N₂O, at listed points and over the zone, in our DFT code (10 atoms): 11 s on 16 vCPUs (AMD EPYC).", "HSE06 band edges of TaVO₅, at listed points and over the zone, in our DFT code (28 atoms): 33 s on 16 vCPUs (AMD EPYC)."]}